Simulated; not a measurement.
{"series": "Adsorption of the chlorosilanes on β-Si₃N₄(0001) with 6.0 Si–H and 6.0 NH per nm², beyond DFT", "what_changes": "the number of Cl", "about": "These values are gathered from the members' own records, and the series may have further members that aren't given here. A pair of members is compared in the methods that have both. The methods disagree on it if two put it in opposite orders, each by more than any stated margin, and it's otherwise too close to tell if one is within that margin. Signs are counted likewise. A percentage is null where the mean size is within the margin. Agreement between methods doesn't show that they're right.", "quantities": [{"quantity": "adsorption energy, in eV", "methods_and_checks": ["Plane-wave PAW DFT, with one adsorbate in a periodic slab's cell. A learned potential proposed the poses, r²SCAN+rVV10 relaxed the best, and the other functionals took its lowest structure, which they relaxed again on metals and left as it was elsewhere, so another form may be lower in them. Each value is for the lowest structure found in which the adsorbate stays whole, counted from the clean slab and the free adsorbate, and is negative for binding. A member that reacted in every start, or in effect in its lowest structure, is missing. Reactions weren't searched for and no barrier was calculated, so a member with no remark on a lower product may be only metastable too. Members can also differ in their cell, as each one's coverage shows, and unlike surfaces in their slab's thickness and in how fully they're ended. The methods beyond DFT are single points on r²SCAN+rVV10's structures. The RPA takes the whole slab and PBEsol's orbitals, and rSE adds renormalised single excitations. A CCSD(T)-corrected value is RPA+rSE's on the slab, or failing that r²SCAN+rVV10's, plus CCSD(T)'s difference from it on a capped cluster."], "members": [{"member": "SiH4", "note": "0.7 per nm²; no bond to the surface; in r²SCAN+rVV10 its class is unchecked against measurements; in CCSD(T) its class is unchecked against measurements", "CCSD(T)-corrected": -0.2, "RPA+rSE": -0.21, "RPA": -0.14, "r²SCAN+rVV10": -0.22, "rev-vdW-DF2": -0.21, "RPBE-D3": -0.25, "HSE06-D3": -0.31, "ωB97M-V": -0.27}, {"member": "SiCl4", "note": "0.7 per nm²; no bond to the surface; in r²SCAN+rVV10 its class is unchecked against measurements; in CCSD(T) its class is unchecked against measurements", "CCSD(T)-corrected": -0.36, "RPA+rSE": -0.37, "RPA": -0.28, "r²SCAN+rVV10": -0.38, "rev-vdW-DF2": -0.35, "RPBE-D3": -0.43, "HSE06-D3": -0.53, "ωB97M-V": -0.45}], "agreement": {"margin": 0.05, "all methods": {"on_each_member's_sign": {"agree": 2, "disagree": 0}, "on_each_pair's_order": {"agree": 1, "disagree": 0}}, "RPA+rSE against CCSD(T)-corrected": {"on_each_member's_sign": {"agree": 2, "disagree": 0}, "on_each_pair's_order": {"agree": 1, "disagree": 0}, "mean_difference": -0.01, "mean_absolute_difference_as_percent_of_the_mean_size": 3.6, "mean_absolute_difference_in_changes_between_members_as_percent_of_their_mean_size": 0.0}, "RPA against CCSD(T)-corrected": {"on_each_member's_sign": {"agree": 2, "disagree": 0}, "on_each_pair's_order": {"agree": 1, "disagree": 0}, "mean_difference": 0.07, "mean_absolute_difference_as_percent_of_the_mean_size": 25.0, "mean_absolute_difference_in_changes_between_members_as_percent_of_their_mean_size": 12.5}, "r²SCAN+rVV10 against CCSD(T)-corrected": {"on_each_member's_sign": {"agree": 2, "disagree": 0}, "on_each_pair's_order": {"agree": 1, "disagree": 0}, "mean_difference": -0.02, "mean_absolute_difference_as_percent_of_the_mean_size": 7.1, "mean_absolute_difference_in_changes_between_members_as_percent_of_their_mean_size": 0.0}, "rev-vdW-DF2 against CCSD(T)-corrected": {"on_each_member's_sign": {"agree": 2, "disagree": 0}, "on_each_pair's_order": {"agree": 1, "disagree": 0}, "mean_difference": 0.0, "mean_absolute_difference_as_percent_of_the_mean_size": 3.6, "mean_absolute_difference_in_changes_between_members_as_percent_of_their_mean_size": 12.5}, "RPBE-D3 against CCSD(T)-corrected": {"on_each_member's_sign": {"agree": 2, "disagree": 0}, "on_each_pair's_order": {"agree": 1, "disagree": 0}, "mean_difference": -0.06, "mean_absolute_difference_as_percent_of_the_mean_size": 21.4, "mean_absolute_difference_in_changes_between_members_as_percent_of_their_mean_size": 12.5}, "HSE06-D3 against CCSD(T)-corrected": {"on_each_member's_sign": {"agree": 2, "disagree": 0}, "on_each_pair's_order": {"agree": 1, "disagree": 0}, "mean_difference": -0.14, "mean_absolute_difference_as_percent_of_the_mean_size": 50.0, "mean_absolute_difference_in_changes_between_members_as_percent_of_their_mean_size": 37.5}, "ωB97M-V against CCSD(T)-corrected": {"on_each_member's_sign": {"agree": 2, "disagree": 0}, "on_each_pair's_order": {"agree": 1, "disagree": 0}, "mean_difference": -0.08, "mean_absolute_difference_as_percent_of_the_mean_size": 28.6, "mean_absolute_difference_in_changes_between_members_as_percent_of_their_mean_size": 12.5}}}]}